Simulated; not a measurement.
{"series": "Core-level shifts of Y in litharge-type SnO", "what_changes": "its site, its partner and the charge", "about": "These values are gathered from the members' own records, and the series may have further members that aren't given here. A pair of members is compared in the methods that have both. The methods disagree on it if two put it in opposite orders, each by more than any stated margin, and it's otherwise too close to tell if one is within that margin. Signs are counted likewise. A percentage is null where the mean size is within the margin. Agreement between methods doesn't show that they're right.", "quantities": [{"quantity": "its Y 3d shift, against the line of Y_Sn(+1) in the same crystal, in eV", "methods_and_checks": ["Each is a ΔSCF shift in VASP, with a whole core hole, on r²SCAN's structure in a cell of 120 sites, and is positive for a higher binding energy. A small v is a vacancy. This method missed its lab check: r²SCAN's shifts of hosts' atoms were a mean 56% off those measured for the same bonds at surfaces, at interfaces and in films, mostly too large at charged defects and too small at neutral ones, and its shifts of guests were 89% off. That of Si–H in silicon had the wrong sign, and no metal's line was checked."], "members": [{"member": "In_Sn–Y_Sn(0)", "note": "The Y has 4 O at 2.21 to 2.22 Å. With the hole the lowest empty level lies only 0.19 eV in PBEsol above the highest filled one, at this k-point. So some charge may have fallen towards that hole, or another final state may lie close by, and this shift is less sure. With the hole in the reference the lowest empty level lies only 0.12 eV in r²SCAN and 0.10 eV in PBEsol above the highest filled one, at this k-point. So some charge may have fallen towards that hole, or another final state may lie close by, and this shift is less sure.", "r²SCAN": -0.3, "HSE06": -0.32, "PBEsol": -0.27}, {"member": "K_Sn–Y_Sn(0)", "note": "The Y has 4 O at 2.15 to 2.25 Å. With the hole the lowest empty level lies only 0.18 eV in r²SCAN and 0.12 eV in PBEsol above the highest filled one, at this k-point. So some charge may have fallen towards that hole, or another final state may lie close by, and this shift is less sure. With the hole in the reference the lowest empty level lies only 0.12 eV in r²SCAN and 0.10 eV in PBEsol above the highest filled one, at this k-point. So some charge may have fallen towards that hole, or another final state may lie close by, and this shift is less sure.", "r²SCAN": -0.42, "HSE06": -0.42, "PBEsol": -0.39}, {"member": "Na_Sn–Y_Sn(0)", "note": "The Y has 4 O at 2.16 to 2.24 Å. With the hole the lowest empty level lies only 0.20 eV in r²SCAN and 0.15 eV in PBEsol above the highest filled one, at this k-point. So some charge may have fallen towards that hole, or another final state may lie close by, and this shift is less sure. With the hole in the reference the lowest empty level lies only 0.12 eV in r²SCAN and 0.10 eV in PBEsol above the highest filled one, at this k-point. So some charge may have fallen towards that hole, or another final state may lie close by, and this shift is less sure.", "r²SCAN": -0.37, "HSE06": -0.37, "PBEsol": -0.35}, {"member": "Y_Sn–H_i(0)", "note": "The Y has 1 H at 2.06 Å and 4 O at 2.22 to 2.23 Å. With the hole in the reference the lowest empty level lies only 0.12 eV in r²SCAN and 0.10 eV in PBEsol above the highest filled one, at this k-point. So some charge may have fallen towards that hole, or another final state may lie close by, and this shift is less sure.", "r²SCAN": -0.82, "HSE06": -0.87, "PBEsol": -0.76}, {"member": "Y_Sn–Y_Sn(+2), its first Y", "note": "The Y has 5 O at 2.12 to 2.25 Å. With the hole in the reference the lowest empty level lies only 0.12 eV in r²SCAN and 0.10 eV in PBEsol above the highest filled one, at this k-point. So some charge may have fallen towards that hole, or another final state may lie close by, and this shift is less sure.", "r²SCAN": -0.55, "HSE06": -0.59, "PBEsol": -0.48}, {"member": "Y_Sn–Y_Sn(+2), its second Y", "note": "The Y has 5 O at 2.19 to 2.29 Å. With the hole the far atoms feel only part of the charge that they do of a hole in the perfect crystal (73% in PBEsol). So some charge may have fallen towards that hole, or another final state may lie close by, and this shift is less sure. With the hole in the reference the lowest empty level lies only 0.12 eV in r²SCAN and 0.10 eV in PBEsol above the highest filled one, at this k-point. So some charge may have fallen towards that hole, or another final state may lie close by, and this shift is less sure.", "r²SCAN": -0.01, "HSE06": -0.02, "PBEsol": 0.01}, {"member": "Y_Sn–Y_Sn(0), its first Y", "note": "The Y has 5 O at 2.10 to 2.26 Å. With the hole in the reference the lowest empty level lies only 0.12 eV in r²SCAN and 0.10 eV in PBEsol above the highest filled one, at this k-point. So some charge may have fallen towards that hole, or another final state may lie close by, and this shift is less sure.", "r²SCAN": -0.92, "HSE06": -0.96, "PBEsol": -0.85}, {"member": "Y_Sn–Y_Sn(0), its second Y", "note": "The Y has 5 O at 2.17 to 2.28 Å. With the hole in the reference the lowest empty level lies only 0.12 eV in r²SCAN and 0.10 eV in PBEsol above the highest filled one, at this k-point. So some charge may have fallen towards that hole, or another final state may lie close by, and this shift is less sure.", "r²SCAN": -0.59, "HSE06": -0.61, "PBEsol": -0.54}, {"member": "Y_Sn–v_Sn(-1)", "note": "The Y has 5 O at 2.18 to 2.28 Å. With the hole in the reference the lowest empty level lies only 0.12 eV in r²SCAN and 0.10 eV in PBEsol above the highest filled one, at this k-point. So some charge may have fallen towards that hole, or another final state may lie close by, and this shift is less sure.", "r²SCAN": -0.74, "HSE06": -0.77, "PBEsol": -0.69}], "agreement": {"margin": 0.1, "all methods": {"on_each_member's_sign": {"agree": 8, "disagree": 0, "too_close_to_tell": 1}, "on_each_pair's_order": {"agree": 29, "disagree": 0, "too_close_to_tell": 7}}, "HSE06 against r²SCAN": {"on_each_member's_sign": {"agree": 8, "disagree": 0, "too_close_to_tell": 1}, "on_each_pair's_order": {"agree": 30, "disagree": 0, "too_close_to_tell": 6}, "mean_difference": -0.0233, "mean_absolute_difference_as_percent_of_the_mean_size": 4.4, "mean_absolute_difference_in_changes_between_members_as_percent_of_their_mean_size": 6.4}, "PBEsol against r²SCAN": {"on_each_member's_sign": {"agree": 8, "disagree": 0, "too_close_to_tell": 1}, "on_each_pair's_order": {"agree": 30, "disagree": 0, "too_close_to_tell": 6}, "mean_difference": 0.0444, "mean_absolute_difference_as_percent_of_the_mean_size": 8.5, "mean_absolute_difference_in_changes_between_members_as_percent_of_their_mean_size": 7.0}}}]}